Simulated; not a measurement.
{"material": "P-62m TaN(10-11) on I-43d Bi₄Ge₃O₁₂(110)", "family": "metals on semiconductors and insulators", "design": {"substrate": "Bi4Ge3O12", "film": "TaN", "fit": 1}, "method": "One abrupt interface between two stoichiometric slabs in vacuum, at 0 K, with the film strained to the substrate. Indices are on the axes of each space group's standard setting. Each crystal was relaxed beforehand in r²SCAN+rVV10 in VASP. The learned potential PET-MAD ranked its faces and endings, and with D3 chose the arrangement, and but for magnetic metals and some other magnets set the film's thinning and inner displacements and each slab's far face, which DFT holds as they are. r²SCAN+rVV10 in our DFT code (PAW, 480 eV, dipole correction) relaxed up to 6 Å on each side of the interface, and the same atoms of each slab alone, for up to three pairs of endings. The values are those of the pair with the highest work of separation less the cost of its two cuts, which is the potential's less what the bare slabs gain in DFT. Band edges are those of the unstrained bulk crystals in HSE06, plus any spin–orbit shift, lined up by the atoms' potentials in each slab's middle, and followed to the interface along any field there. The spin–orbit shifts of Bi₄Ge₃O₁₂ are HSE06's own, on that build. They're how far the whole zone's edges move, against the mean potential, when the coupling is turned on.", "check_against_measurements": {"summary": "The barriers were compared with published measurements on 249 pairs, whatever face was measured and with a pair's two barriers related by its measured gap, and were 0.45 eV off for electrons and 0.53 for holes (root mean square), with the largest misses on wide gaps. Their differences between two substrates under one metal beat predicting none, though for electrons only narrowly without the gaps of over 5 eV, but those between two metals on one substrate didn't: they were 0.44 eV off against 0.38, though 70% of those measured at 0.2 eV or more had the right sign. The works were compared with those of 62 pairs, mostly from liquid drops on ceramics or glass and then raised by 28% (the median by which the solid metals' calculated surface energies exceed their liquids' measured surface tensions), and were 0.76 J/m² too high on average, most of all on nitrides, SiC and diamond, and their differences were worse than predicting none (1.04 against 0.54 J/m²). The dipole is unchecked. Where two metals' barriers were calculated to differ by 0.65 eV or more, the measured difference was typically a third of that, so a ranking of metals is the calculation's, and may not hold in real contacts. The 25 electron barriers that were calculated at 0.6 eV or less, with 1.5 eV or more for holes, were 0.5 eV too low on average. About a fifth of the library was added after this comparison: most of its magnets, ordered alloys and semimetals, every crystal of over 24 atoms, and those with Pr, Nd or a noble gas. Eleven electron barriers with those metals, seven of them Cr's, were then 0.77 eV off, or 0.43 without Cr on BN, which was 2.2 eV too low. Three more were stopped unfinished.", "properties": {"electron barrier": {"bar": "missed, with an error in a change of substrate of 0.63 eV, against a bar of 0.40 and 1.31 for predicting no change", "least_change_taken_as_resolved": "0.65 eV"}, "hole barrier": {"bar": "missed, with an error in a change of substrate of 0.80 eV, against a bar of 0.40 and 1.71 for predicting no change", "least_change_taken_as_resolved": "0.8 eV"}}, "failed": {"a barrier's change between two metals on one substrate": "an error of 0.44 eV, against a bar of 0.40 and 0.38 for predicting no change", "work of separation": "an error in a change of 1.04 J/m², against a bar of 0.45 and 0.54 for predicting no change"}}, "known_limit": "Against measurements of liquid metals on crystals with a gap, this method's works of separation did worse than predicting no change. They are those of ideal, clean faces, and can be many times the measured ones, above all on diamond, SiC and nitrides.", "warnings": ["Only those faces of Bi₄Ge₃O₁₂ that have small cells were tried, so it may have one of lower energy.", "Nothing tests how far the two crystals would react in time, or whether this interface could be grown. Other faces, endings or oxygen contents can give very different values."], "caution": "Some of these results are doubtful; see the notes after them.", "substrate": {"formula": "Bi4Ge3O12", "space_group": "I-43d", "lattice_lengths_A": [10.468, 10.468, 10.468], "face": "(110)", "cells_in_the_ending": 1, "outer_planes_before_relaxing": "Bi, O₂ at 0.5 Å, GeO₂ at 1.1 Å, BiO at 1.3 Å (the cut goes through a plane of Bi₂, and leaves it partly filled, with Bi)", "on_the_relaxed_bare_face": "each element's outermost atom lies at a depth of 0.0 Å for O, 0.1 Å for Bi and 1.4 Å for Ge", "hse06_gap_eV": 4.44, "r2scan_rvv10_gap_without_spin_orbit_coupling_eV": 4.15, "spin_orbit_coupling_included": true, "bare_ionisation_energy_eV": 7.28, "bare_electron_affinity_eV": 2.84}, "film": {"formula": "TaN", "space_group": "P-62m", "lattice_lengths_A": [5.193, 5.193, 2.905], "face": "(10-11)", "cells_in_the_ending": 1, "outer_planes_before_relaxing": "N, Ta at 0.6 Å, TaN at 1.0 Å, Ta at 1.4 Å", "on_the_relaxed_bare_face": "each element's outermost atom lies at a depth of 0.0 Å for N and 0.6 Å for Ta", "note": "The lattice lengths are the unstrained crystal's, and the bare levels the strained film's.", "bare_work_function_eV": 4.15}, "fit": "3 cells of TaN(10-11) on 1 of Bi₄Ge₃O₁₂(110), with [1-10-1] along [1-1-1], in 77.5 Å² and 185 atoms; the film is strained by −2.2% and −5.0% in the plane and +2.7% along its normal", "values": {"electron_barrier_eV": 1.64, "hole_barrier_eV": 2.8, "work_of_separation_J_per_m2": 1.86, "shortest_distance_across_A": 1.86, "interface_dipole_eV": -0.33}, "standard_errors": {"work_of_separation_J_per_m2": 0.06, "electron_barrier_eV": 0.35, "hole_barrier_eV": 0.35, "interface_dipole_eV": 0.3, "shortest_distance_across_A": 0.04}, "definitions": {"electron_barrier_eV": "The substrate's conduction edge less the Fermi level.", "hole_barrier_eV": "The Fermi level less the substrate's valence edge.", "work_of_separation_J_per_m2": "The energy to part the interface into two relaxed slabs, with the film still strained.", "shortest_distance_across_A": "The shortest distance between an atom of the substrate and one of the film.", "interface_dipole_eV": "How far joining raises the film's levels against the substrate's, from where a common vacuum level puts them.", "standard_errors": "Rough allowances for tied endings, a field in a slab, charge in r²SCAN's bands or a semimetal's gap on the k-mesh. They aren't statistical, and leave out the method's own error."}, "search": ["the learned potential PET-MAD, with D3's dispersion, relaxed 64 placings of 2 pairs of endings, and has a work of separation of 1.87 J/m² for this one", "Bi₄Ge₃O₁₂ ends, before relaxing and in one cell of its face, in Bi, O₂ at 0.5 Å, GeO₂ at 1.1 Å, BiO at 1.3 Å (the cut goes through a plane of Bi₂, and leaves it partly filled, with Bi)", "TaN ends, before relaxing and in one cell of its face, in N, Ta at 0.6 Å, TaN at 1.0 Å, Ta at 1.4 Å"], "other_endings": ["in the same DFT with Bi₄Ge₃O₁₂ ending in O, Bi at 0.6 Å, O at 1.0 Å, GeO₂ at 1.7 Å (the cut goes through a plane of GeO₂, and leaves it partly filled, with O), which ranks 0.04 J/m² behind: electron barrier 0.95 eV, hole barrier 3.49 eV, dipole +0.27 eV and work of separation 1.75 J/m², with a bare ionisation energy of 7.38 eV for Bi₄Ge₃O₁₂ and Ta–O nearest across (its joined cell's furthest atom, of O, moved 1.63 Å; less sure, for a rearranged joined cell)", "another pair of endings ties with the first, in this ranking or in the potential's alone, so its values could have come first"], "bonding": "shortest distance across 1.86 Å (N–Ge, the film's atom first); contacts within 1.17 times their covalent radii and 0.7 Å of both atoms' shortest: N–Ge 1.3 per nm² at 1.86 Å, Ta–O 6.5 per nm² at 1.91–2.14 Å, N–Bi 1.3 per nm² at 2.40 Å, Ta–Bi 5.2 per nm² at 3.00–3.47 Å", "structure": {"cell_A": [[9.066, 0.0, 0.0], [-3.022, 8.547, 0.0], [0.0, 0.0, 44.8]], "symbols": "Bi O O Ge O O Bi O O Ge O O Bi O O Ge O O Bi Bi O O Ge O O Bi O O Ge O O Bi O O Ge O O Bi Bi O O Ge O O Bi O O Ge O O Bi O O Ge O O Bi Bi O O Ge O O Bi O O Ge O O Bi O O Ge O O Bi Bi O O Ge O O Bi O O Ge O O Bi O O Ge O O Bi N Ta Ta N Ta N N Ta Ta N Ta N N Ta Ta N Ta N N Ta Ta N Ta N N Ta Ta N Ta N N Ta Ta N Ta N N Ta Ta N Ta N N Ta Ta N Ta N N Ta Ta N Ta N N Ta Ta N Ta N N Ta Ta N Ta N N Ta Ta N Ta N N Ta Ta N Ta N N Ta Ta N Ta N N Ta Ta N Ta N", "substrate_atoms": 95, "positions_from_the_learned_potential_A": [[5.07, 5.19, 6.93], [3.77, 3.57, 7.13], [-1.29, 8.08, 6.91], [-0.75, 3.34, 7.86], [-0.35, 1.88, 7.15], [6.66, 3.8, 7.89], [0.61, 7.35, 7.54], [4.49, 0.72, 7.81], [3.97, 7.1, 7.42], [3.78, 2.24, 8.27], [0.28, 4.64, 8.26], [2.1, 2.04, 8.77], [0.72, 0.43, 8.46], [4.86, 5.43, 9.05], [2.05, 6.43, 9.41], [3.72, 6.84, 9.14], [-0.5, 7.62, 9.39], [4.61, 2.66, 9.79], [6.15, 4.17, 10.31], [1.54, 4.26, 10.05], [-0.16, 2.74, 10.3], [4.17, 7.86, 10.48], [-0.71, 6.9, 10.97], [6.66, 6.5, 11.16], [0.08, 5.37, 11.25], [5.02, 0.71, 11.24], [6.56, 2.21, 11.64], [4.6, 4.8, 11.67], [-0.76, 2.14, 11.86], [-0.09, 8.08, 12.1], [-0.09, 0.56, 12.26], [5.04, 7.13, 12.47], [2.07, 4.04, 12.5], [3.97, 2.0, 12.67], [3.78, 3.74, 12.78], [2.93, 8.45, 13.07], [-0.56, 3.11, 13.31], [0.51, 4.98, 13.71], [2.02, 0.7, 13.71], [-2.07, 7.38, 14.11], [4.44, 4.18, 14.35], [2.27, 8.01, 14.63], [2.46, 6.27, 14.75], [0.56, 8.31, 14.92], [6.55, 2.85, 14.95], [-1.61, 4.83, 15.16], [1.42, 3.81, 15.32], [-2.27, 6.41, 15.56], [6.14, 0.47, 15.8], [5.09, 6.51, 15.96], [3.53, 4.99, 16.17], [1.6, 1.16, 16.2], [8.11, 2.28, 16.37], [0.76, 2.67, 16.48], [5.48, 3.44, 16.77], [-1.42, 6.92, 17.01], [3.01, 0.0, 17.41], [7.55, 0.0, 17.41], [3.12, 6.92, 17.81], [0.95, 3.44, 18.05], [5.29, 2.67, 18.34], [3.58, 2.28, 18.45], [6.14, 1.16, 18.62], [-1.0, 4.99, 18.65], [0.56, 6.51, 18.86], [1.6, 0.47, 19.02], [2.26, 6.45, 19.28], [5.83, 3.94, 19.4], [2.95, 4.88, 19.71], [2.02, 2.87, 19.87], [5.16, 8.29, 20.12], [-2.06, 6.25, 20.08], [-2.19, 7.99, 20.23], [-0.0, 4.15, 20.39], [2.4, 7.46, 20.7], [6.54, 0.69, 21.23], [5.02, 4.95, 21.07], [3.94, 3.2, 21.67], [-1.44, 8.33, 21.8], [-0.74, 3.8, 21.93], [-0.41, 2.1, 22.23], [6.57, 3.73, 21.96], [0.3, 7.29, 22.52], [4.44, 0.7, 22.74], [4.16, 8.1, 23.03], [3.83, 2.28, 23.18], [-0.33, 5.04, 23.08], [2.13, 2.44, 23.51], [0.57, 1.12, 23.89], [3.55, 5.59, 24.58], [2.04, 7.86, 25.37], [3.51, 7.34, 24.42], [-0.51, 7.73, 24.47], [4.85, 2.91, 24.53], [6.79, 4.32, 24.47], [-1.27, 7.83, 37.89], [3.42, 0.08, 37.25], [6.63, 0.41, 36.97], [5.16, 7.71, 37.04], [1.68, 6.17, 36.54], [2.01, 8.23, 35.92], [2.54, 0.46, 35.43], [4.34, 1.36, 34.85], [-0.59, 7.25, 34.46], [1.04, 6.12, 34.44], [2.61, 7.45, 34.03], [5.88, 0.9, 33.45], [4.41, 7.38, 32.93], [1.19, 5.43, 32.35], [0.29, 8.5, 31.93], [1.91, 7.38, 31.93], [6.5, 0.14, 31.52], [-1.31, 7.84, 30.94], [8.29, 0.08, 30.43], [2.06, 6.67, 29.8], [4.15, 1.18, 29.45], [5.77, 0.07, 29.41], [-0.65, 7.08, 29.0], [2.57, 0.51, 28.47], [1.14, 6.98, 27.78], [2.96, 7.97, 27.32], [6.06, 8.1, 27.0], [-1.4, 7.02, 27.0], [0.13, 8.14, 26.2], [4.55, 7.52, 25.93], [2.76, 4.98, 37.89], [4.43, 5.78, 37.25], [-1.43, 6.1, 36.97], [0.13, 4.86, 37.04], [5.71, 3.32, 36.54], [6.03, 5.38, 35.92], [3.55, 6.15, 35.43], [5.35, 7.06, 34.85], [3.44, 4.4, 34.46], [5.07, 3.27, 34.44], [6.64, 4.6, 34.03], [-2.18, 6.6, 33.45], [-0.62, 4.53, 32.93], [5.21, 2.58, 32.35], [4.32, 5.65, 31.93], [5.94, 4.53, 31.93], [-1.55, 5.84, 31.52], [2.73, 5.0, 30.92], [0.27, 5.77, 30.43], [6.09, 3.83, 29.86], [5.2, 6.9, 29.41], [6.82, 5.76, 29.45], [3.38, 4.21, 28.99], [3.61, 6.23, 28.4], [5.18, 4.08, 27.89], [7.0, 5.1, 27.41], [1.08, 5.1, 27.02], [2.77, 4.05, 26.88], [4.25, 5.48, 26.5], [-0.51, 4.6, 26.07], [6.79, 2.13, 37.89], [-0.6, 2.93, 37.25], [2.6, 3.26, 36.97], [4.16, 2.01, 37.04], [0.67, 0.47, 36.54], [1.0, 2.54, 35.92], [7.58, 3.3, 35.43], [0.31, 4.21, 34.85], [7.47, 1.55, 34.46], [0.04, 0.42, 34.44], [1.6, 1.75, 34.03], [1.85, 3.75, 33.45], [3.41, 1.68, 32.93], [-2.84, 8.28, 32.35], [-0.72, 2.8, 31.93], [0.9, 1.68, 31.93], [2.49, 3.0, 31.52], [6.75, 2.15, 30.94], [4.29, 2.92, 30.43], [1.04, 0.97, 29.86], [0.21, 4.04, 29.42], [1.82, 2.87, 29.44], [7.35, 1.4, 29.01], [7.64, 3.39, 28.48], [0.09, 1.3, 27.96], [1.97, 2.16, 27.33], [4.97, 2.52, 26.55], [6.56, 1.42, 26.95], [-0.81, 2.65, 26.58], [3.31, 1.5, 26.01]], "relaxed_positions_A": [[5.07, 5.19, 6.93], [3.77, 3.57, 7.13], [-1.29, 8.08, 6.91], [-0.75, 3.34, 7.86], [-0.35, 1.88, 7.15], [6.66, 3.8, 7.89], [0.61, 7.35, 7.54], [4.49, 0.72, 7.81], [3.97, 7.1, 7.42], [3.78, 2.24, 8.27], [0.28, 4.64, 8.26], [2.1, 2.04, 8.77], [0.72, 0.43, 8.46], [4.86, 5.43, 9.05], [2.05, 6.43, 9.41], [3.72, 6.84, 9.14], [-0.5, 7.62, 9.39], [4.61, 2.66, 9.79], [6.15, 4.17, 10.31], [1.54, 4.26, 10.05], [-0.16, 2.74, 10.3], [4.17, 7.86, 10.48], [-0.71, 6.9, 10.97], [6.66, 6.5, 11.16], [0.08, 5.37, 11.25], [5.02, 0.71, 11.24], [6.56, 2.21, 11.64], [4.6, 4.8, 11.67], [-0.76, 2.14, 11.86], [-0.09, 8.08, 12.1], [-0.09, 0.56, 12.26], [5.04, 7.13, 12.47], [2.07, 4.04, 12.5], [3.97, 2.0, 12.67], [3.78, 3.74, 12.78], [2.93, 8.45, 13.07], [-0.56, 3.11, 13.31], [0.51, 4.98, 13.71], [2.02, 0.7, 13.71], [-2.07, 7.38, 14.11], [4.44, 4.18, 14.35], [2.27, 8.01, 14.63], [2.46, 6.27, 14.75], [0.56, 8.31, 14.92], [6.55, 2.85, 14.95], [-1.61, 4.83, 15.16], [1.42, 3.81, 15.32], [-2.27, 6.41, 15.56], [6.14, 0.47, 15.8], [5.09, 6.51, 15.96], [3.53, 4.99, 16.17], [1.6, 1.16, 16.2], [8.11, 2.28, 16.37], [0.76, 2.67, 16.48], [5.48, 3.44, 16.77], [-1.42, 6.92, 17.01], [3.01, 0.0, 17.41], [7.55, 0.0, 17.41], [3.12, 6.92, 17.81], [0.95, 3.44, 18.05], [5.29, 2.67, 18.34], [3.58, 2.28, 18.45], [6.14, 1.16, 18.62], [-1.0, 4.99, 18.65], [0.56, 6.51, 18.86], [1.6, 0.47, 19.02], [2.26, 6.45, 19.29], [5.81, 3.92, 19.42], [2.95, 4.88, 19.71], [2.03, 2.87, 19.88], [5.16, 8.3, 20.11], [-2.06, 6.24, 20.06], [-2.19, 7.98, 20.23], [0.01, 4.18, 20.37], [2.41, 7.47, 20.7], [6.54, 0.7, 21.21], [5.0, 4.94, 21.09], [3.9, 3.24, 21.74], [-1.41, 8.32, 21.78], [-0.73, 3.78, 21.9], [-0.38, 2.06, 22.11], [6.57, 3.68, 21.95], [0.31, 7.3, 22.54], [4.37, 0.74, 22.79], [4.16, 8.14, 23.01], [3.74, 2.32, 23.26], [-0.36, 5.0, 23.07], [2.03, 2.49, 23.51], [0.5, 1.1, 23.86], [3.5, 5.58, 24.44], [2.03, 7.91, 25.32], [3.47, 7.34, 24.35], [-0.51, 7.63, 24.48], [4.77, 2.99, 24.61], [6.77, 4.24, 24.39], [-1.3, 7.78, 37.79], [3.4, 0.03, 37.15], [6.61, 0.36, 36.86], [5.14, 7.66, 36.94], [1.66, 6.12, 36.44], [1.98, 8.18, 35.82], [2.52, 0.41, 35.33], [4.31, 1.31, 34.75], [-0.61, 7.2, 34.36], [1.02, 6.07, 34.34], [2.58, 7.4, 33.92], [5.85, 0.85, 33.34], [4.39, 7.33, 32.83], [1.16, 5.38, 32.25], [0.27, 8.45, 31.83], [1.89, 7.32, 31.83], [6.48, 0.1, 31.42], [-1.34, 7.8, 30.84], [8.27, 0.04, 30.34], [2.04, 6.64, 29.71], [4.16, 1.14, 29.32], [5.79, 0.0, 29.33], [-0.69, 7.05, 28.91], [2.55, 0.48, 28.36], [1.11, 6.95, 27.74], [2.94, 7.94, 27.25], [6.05, 8.1, 26.92], [-1.43, 6.98, 26.95], [0.1, 8.18, 26.2], [4.5, 7.43, 25.9], [2.73, 4.93, 37.79], [4.41, 5.73, 37.15], [-1.45, 6.05, 36.86], [0.1, 4.81, 36.94], [5.69, 3.27, 36.44], [6.01, 5.33, 35.82], [3.52, 6.1, 35.33], [5.32, 7.01, 34.75], [3.42, 4.35, 34.36], [5.05, 3.22, 34.34], [6.61, 4.55, 33.92], [-2.2, 6.55, 33.34], [-0.65, 4.48, 32.83], [5.19, 2.53, 32.25], [4.3, 5.6, 31.83], [5.92, 4.48, 31.83], [-1.58, 5.79, 31.41], [2.69, 4.96, 30.82], [0.23, 5.74, 30.33], [6.05, 3.79, 29.74], [5.17, 6.85, 29.33], [6.79, 5.71, 29.36], [3.34, 4.18, 28.89], [3.58, 6.19, 28.3], [5.12, 4.05, 27.77], [6.96, 5.08, 27.3], [1.04, 5.12, 26.92], [2.69, 4.06, 26.83], [4.21, 5.41, 26.36], [-0.56, 4.57, 26.02], [6.76, 2.08, 37.79], [-0.63, 2.88, 37.15], [2.58, 3.21, 36.86], [4.13, 1.96, 36.94], [0.65, 0.42, 36.44], [0.97, 2.48, 35.82], [7.55, 3.25, 35.33], [0.28, 4.16, 34.75], [7.45, 1.5, 34.36], [0.01, 0.37, 34.34], [1.57, 1.7, 33.92], [1.82, 3.7, 33.34], [3.38, 1.63, 32.83], [-2.87, 8.23, 32.25], [-0.74, 2.75, 31.83], [0.88, 1.63, 31.83], [2.46, 2.95, 31.41], [6.71, 2.11, 30.85], [4.25, 2.88, 30.32], [1.02, 0.95, 29.75], [0.16, 3.99, 29.34], [1.79, 2.84, 29.35], [7.34, 1.36, 28.93], [7.59, 3.37, 28.37], [0.08, 1.3, 27.88], [1.95, 2.14, 27.22], [5.0, 2.35, 26.62], [6.66, 1.29, 26.83], [-0.84, 2.63, 26.46], [3.29, 1.53, 25.92]], "largest_force_eV_per_A": 0.104}, "notes_on_the_results": {"warnings": ["Bi₄Ge₃O₁₂'s bare levels, and so the dipole, are those of its partly filled plane, and may be far from a real surface's. So may the line-up, where the crystals hardly bond.", "The joined cell has rearranged, moving an atom of O in Bi₄Ge₃O₁₂ by 2.1 Å, and another search could end elsewhere.", "Alone, the slab of Bi₄Ge₃O₁₂ has rearranged, moving an atom of Ge by 1.2 Å. Its bare levels are that slab's, and the work is measured against it.", "The comparison with measurements had no search of the whole zone, and took every spin–orbit shift from r²SCAN, so it doesn't test how the edges of Bi₄Ge₃O₁₂ are found here."]}, "run_times": ["structure search with the learned potential PET-MAD and D3 (185 atoms): 675 s on 16 vCPUs (Intel Xeon).", "r²SCAN+rVV10 potentials and edges of a bulk crystal in our DFT code (38 atoms): 28 s on 16 vCPUs (AMD EPYC).", "HSE06 band edges of a bulk crystal in our DFT code (38 atoms): 45 s on 60 vCPUs (AMD EPYC).", "r²SCAN+rVV10 relaxation of a slab in our DFT code, 5 runs (90 to 185 atoms): 73 to 1,204 s each on 16 vCPUs (Intel Xeon).", "r²SCAN+rVV10 single point of a slab in our DFT code, 2 runs (185 atoms): 212 to 336 s each on 60 vCPUs (Intel Xeon).", "r²SCAN+rVV10 single point of a slab in our DFT code, 3 runs (90 to 95 atoms): 57 to 107 s each on 16 vCPUs (Intel Xeon).", "HSE06 band edges of Bi₄Ge₃O₁₂, at listed points and over the zone, in our DFT code (38 atoms): 43 s on 16 vCPUs (AMD EPYC).", "HSE06 band edges of Bi₄Ge₃O₁₂ over the zone, without and with spin–orbit coupling, each started from r²SCAN, in our DFT code (38 atoms): 4,048 s on 16 vCPUs (Intel Xeon)."]}